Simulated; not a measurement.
{"material": "amorphous Si₃₀Al₂₈Y₂₆Ta₁₆ oxide", "family": "silicate, aluminate and oxynitride glasses", "design": {"Al": 28, "Mg": 0, "Sr": 0, "La": 0, "Y": 26, "Sc": 0, "Ta": 16, "Ti": 0, "nitrogen": 0}, "nominal_atomic_percent": {"Si": 10.68, "Al": 9.96, "Y": 9.25, "Ta": 5.69, "O": 64.41}, "method": "One small cell of this glass, which a learned potential quenched from the melt. r²SCAN in the DFT code relaxed the atoms without spin, in a cell whose volume the potential had set, and HSE06 was run on the result. A gap lies between a cell's highest filled and lowest empty levels at Γ, so tail and defect states count. The formation energy is from the elements' crystals and O₂ and N₂ molecules, with no correction. The quench is many orders of magnitude faster than any real melt's, and the glass has no hydrogen or pores, so a deposited film may be denser or lighter. This composition may crystallise or unmix when it is really melted.", "check_against_measurements": "None of these values has been checked against measurements.", "atoms_in_the_cell": {"Al": 8, "O": 51, "Si": 8, "Ta": 5, "Y": 7}, "shows_crystalline_order": false, "formation_energy_ev_per_atom": -3.208, "r2scan_gap_ev": 4.635, "hse06_gap_ev": 5.82, "relaxation": {"converged": true, "steps": 8, "energy_change_ev": -0.139, "largest_force_left_ev_per_angstrom": 0.023}, "structure_from_the_learned_potential": {"cubic_cell_side_angstrom": 10.193, "positions_angstrom": {"Al": [[9.947, 9.998, 0.61], [8.743, 4.38, 1.03], [4.036, 4.379, 6.88], [9.897, 0.435, 3.783], [4.975, 6.905, 10.153], [5.726, 6.997, 7.324], [5.019, 1.16, 2.754], [10.066, 9.853, 6.668]], "O": [[7.459, 6.414, 7.377], [0.067, 1.462, 6.914], [1.375, 5.817, 1.009], [8.206, 2.913, 6.727], [7.626, 3.371, 0.15], [1.053, 8.823, 0.877], [8.211, 5.64, 4.824], [3.193, 1.352, 5.771], [5.93, 7.345, 1.368], [1.243, 1.263, 3.813], [4.158, 6.17, 7.088], [4.71, 5.217, 9.9], [3.44, 8.694, 5.482], [6.008, 8.468, 6.305], [3.041, 4.036, 5.481], [9.224, 0.195, 2.184], [1.417, 9.377, 7.329], [5.416, 0.244, 4.172], [0.211, 0.894, 9.563], [1.956, 6.863, 4.686], [5.096, 2.615, 10.09], [0.472, 7.08, 8.919], [4.391, 7.114, 3.565], [8.76, 8.643, 0.364], [9.75, 6.927, 2.581], [6.495, 1.657, 1.939], [5.773, 7.786, 8.888], [6.774, 3.302, 4.577], [8.565, 9.231, 7.297], [6.237, 1.251, 6.463], [7.223, 0.948, 9.746], [2.607, 8.901, 2.961], [2.772, 3.592, 0.611], [3.789, 2.305, 3.141], [6.975, 8.006, 3.528], [3.466, 7.771, 0.123], [4.369, 10.171, 7.771], [8.541, 4.276, 2.734], [8.779, 5.883, 0.061], [2.818, 0.528, 0.012], [4.827, 9.939, 1.657], [1.589, 4.046, 2.945], [0.382, 3.529, 5.286], [0.089, 3.568, 0.715], [9.836, 9.295, 4.967], [5.685, 3.831, 6.87], [9.81, 4.359, 8.134], [10.084, 6.625, 6.42], [8.875, 1.57, 4.624], [3.36, 3.483, 8.288], [6.182, 5.391, 3.141]], "Si": [[5.869, 6.959, 2.944], [7.415, 4.619, 3.853], [6.651, 2.803, 6.132], [3.071, 7.87, 4.105], [9.52, 2.438, 5.784], [1.474, 4.215, 1.308], [6.547, 2.176, 0.41], [4.001, 3.791, 9.774]], "Ta": [[10.163, 7.171, 0.797], [4.599, 0.048, 5.861], [3.071, 9.283, 1.097], [2.386, 2.675, 4.299], [9.246, 6.072, 8.098]], "Y": [[2.355, 1.021, 8.173], [2.031, 7.365, 6.966], [8.109, 7.839, 5.475], [0.234, 5.526, 4.235], [7.17, 9.42, 1.767], [9.187, 2.443, 8.891], [6.633, 9.714, 8.159]]}}, "structure_relaxed_by_dft": {"cubic_cell_side_angstrom": 10.193, "positions_angstrom": {"Al": [[9.947, 9.982, 0.613], [8.737, 4.392, 1.052], [4.056, 4.374, 6.873], [9.906, 0.442, 3.792], [4.982, 6.893, 10.162], [5.748, 6.985, 7.338], [5.012, 1.146, 2.721], [10.057, 9.877, 6.667]], "O": [[7.494, 6.431, 7.398], [0.102, 1.484, 6.919], [1.362, 5.801, 0.972], [8.206, 2.897, 6.736], [7.612, 3.398, 0.164], [1.056, 8.813, 0.89], [8.198, 5.653, 4.838], [3.202, 1.356, 5.72], [5.929, 7.334, 1.38], [1.246, 1.282, 3.839], [4.175, 6.16, 7.107], [4.697, 5.21, 9.914], [3.421, 8.694, 5.494], [6.022, 8.449, 6.315], [3.061, 3.999, 5.487], [9.234, 0.189, 2.191], [1.407, 9.39, 7.334], [5.4, 0.252, 4.149], [0.19, 0.878, 9.553], [1.963, 6.857, 4.695], [5.082, 2.601, 10.108], [0.492, 7.075, 8.891], [4.391, 7.122, 3.579], [8.748, 8.644, 0.364], [9.746, 6.914, 2.564], [6.512, 1.636, 1.925], [5.793, 7.774, 8.906], [6.785, 3.308, 4.582], [8.545, 9.292, 7.296], [6.202, 1.25, 6.439], [7.247, 1.002, 9.704], [2.604, 8.912, 2.969], [2.76, 3.564, 0.605], [3.786, 2.302, 3.108], [6.973, 8.002, 3.533], [3.478, 7.788, 0.092], [4.341, 10.186, 7.759], [8.557, 4.28, 2.76], [8.808, 5.88, 0.058], [2.774, 0.524, 0.037], [4.825, 9.917, 1.626], [1.575, 4.047, 2.921], [0.369, 3.549, 5.28], [0.073, 3.553, 0.715], [9.832, 9.301, 4.974], [5.706, 3.828, 6.879], [9.848, 4.355, 8.15], [10.104, 6.615, 6.414], [8.872, 1.554, 4.651], [3.371, 3.475, 8.287], [6.191, 5.387, 3.135]], "Si": [[5.862, 6.953, 2.954], [7.418, 4.626, 3.866], [6.655, 2.791, 6.129], [3.067, 7.88, 4.112], [9.524, 2.44, 5.792], [1.463, 4.211, 1.283], [6.553, 2.187, 0.405], [3.996, 3.78, 9.774]], "Ta": [[10.166, 7.157, 0.802], [4.558, 0.071, 5.832], [3.067, 9.263, 1.091], [2.383, 2.715, 4.246], [9.285, 6.063, 8.085]], "Y": [[2.358, 1.006, 8.179], [2.028, 7.386, 6.974], [8.09, 7.873, 5.505], [0.213, 5.533, 4.257], [7.193, 9.393, 1.794], [9.162, 2.42, 8.908], [6.601, 9.728, 8.155]]}}, "run_times": ["a learned potential's quench at 7 K/ps in LAMMPS, 4 melts to a run, 4 runs (399 to 402 atoms): 3,756 to 4,264 s each on 4 vCPUs (AMD EPYC).", "a learned potential's quench of 6 small cells in LAMMPS (79 atoms): 218 s on 4 vCPUs (AMD EPYC).", "r²SCAN relaxation, 6 runs (79 to 82 atoms): 21 to 111 s each on 16 vCPUs (AMD EPYC).", "r²SCAN single point, 6 runs (79 to 82 atoms): 6 to 21 s each on 16 vCPUs (AMD EPYC, Intel Xeon).", "HSE06 single point, 6 runs (79 to 82 atoms): 14 to 59 s each on 16 vCPUs (AMD EPYC, Intel Xeon)."]}